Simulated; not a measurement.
{"formula": "FrRbNaSb", "space_group": "P-3m1", "property": "band gap", "method": {"name": "HSE06, without phonons or spin–orbit coupling, but for the values that name the coupling", "program": "dft", "known_error": "In our tests on 27 semiconductors to which it gave under 1 eV, HSE06 missed the measured gap by 0.2 eV on average."}, "notes": ["The change that spin–orbit coupling makes to the gap is from HSE06 made self-consistent with it.", "In our tests on 16 gaps under 4 eV, HSE06 with the coupling was 0.2 eV narrower than measured on average, and it can be 1 eV narrower in an ionic crystal.", "The remaining notes are on the crystal's structure and ground state.", "Nearly all the compounds of Fr from which the hull is built are copies of like elements' compounds, so a missing competing phase is likelier than usual."], "values": {"band_gap_eV": 0.78, "gap_type": "direct", "valence_top_at": "Γ", "conduction_bottom_at": "Γ", "least_direct_gap_eV": 0.78, "band_gap_with_spin_orbit_eV": 0.6, "least_direct_gap_with_spin_orbit_eV": 0.6}, "structure": {"cell": {"a": 5.72, "c": 12.375}, "sites": [["Fr", "2d", "1/3", "2/3", 0.0953], ["Rb", "2d", "1/3", "2/3", 0.4192], ["Na", "2c", 0, 0, 0.2717], ["Sb", "2d", "1/3", "2/3", 0.732]], "relaxed_in": "r²SCAN+rVV10", "starting_structure": "a guess, made by putting other elements into another crystal's structure, with its cell estimated from like compounds, by learned potentials and a fit to DFT's volumes"}, "ground_state": {"method": "r²SCAN+rVV10", "program": "dft", "energy_above_hull_meV_per_atom": 4, "band_gap_eV": 0.6, "band_gap_with_spin_orbit_eV": 0.45, "magnetic_order": "none"}, "run_times": {"this_property": ["HSE06 single point with band energies (8 atoms, 75 k-points, bands at 6 k-points): 59 s on 32 vCPUs (Intel Xeon).", "HSE06 single point (8 atoms, 18 k-points): 14 s on 16 vCPUs (Intel Xeon).", "HSE06+SOC single point (8 atoms, 18 k-points): 3.3 min on 32 vCPUs (Intel Xeon).", "Together these used 2.4 vCPU-hours."]}}